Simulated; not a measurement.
{"formula": "Th2RuB10", "space_group": "Pbam", "property": "Bader charges", "method": {"name": "r²SCAN, with Bader's analysis of the density", "program": "our DFT code", "known_error": "In our tests on over 100 crystals, our DFT code's and VASP's mean charges of an element differed by 0.01 e in the median, and by about 0.3 e at most, in perchlorates, where our DFT code's match a calculation with all the electrons."}, "notes": ["Sites are numbered by element in the order of the structure's list, and are given only where an element's atoms differ by 0.05 e or more.", "A Bader charge is not an oxidation state: in a salt it's usually smaller, and in an alloy it also counts how the atoms share the space.", "Our own script averages the atoms' charges, and gives any maximum of the density on a bond between two like atoms of a non-metal or metalloid to those atoms.", "Electrons between the atoms, as in an electride, count as an atom's unless the density has a maximum there.", "The values leave out spin–orbit coupling."], "values": {"mean_charges_e": {"Th": 2.07, "Ru": -0.33, "B": -0.38}, "charges_of_unlike_sites_e": {"B1": -0.34, "B2": -0.38, "B3": -0.43, "B4": -0.38}, "mean_basin_volumes_Å3": {"Th": 19.5, "Ru": 15.2, "B": 8.4}}, "structure": {"cell": {"a": 5.731, "b": 11.453, "c": 4.197}, "sites": [["Th", "4g", 0.2172, 0.3688, 0], ["Ru", "2b", 0, 0, 0.5], ["B", "4h", 0.0589, 0.1927, 0.5], ["B", "4h", 0.1189, 0.5426, 0.5], ["B", "4h", 0.1319, 0.6968, 0.5], ["B", "8i", 0.2206, 0.1186, 0.1994]], "relaxed_in": "r²SCAN", "starting_structure": "a guess, made by putting other elements into another crystal's structure, and relaxing or resizing it with learned potentials"}, "ground_state": {"method": "r²SCAN", "program": "our DFT code", "energy_above_hull_meV_per_atom": 0, "magnetic_order": "none"}, "run_times": {"this_property": ["Our DFT code, r²SCAN single point with Bader charges (26 atoms, 288 k-points): 41 s on 16 vCPUs (Intel Xeon)."]}}